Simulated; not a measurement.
{"formula": "Zr2TaAl", "space_group": "P4/mmm", "property": "orbital make-up of the electronic states", "method": {"name": "r²SCAN, with Löwdin's projections of the states", "program": "our DFT code", "known_error": "In our tests on 61 crystals, our DFT code and VASP agreed within 0.05 eV on a centre and 1 point on a share nine times in ten, but another choice of orbitals often changes a share by 10 to 60% of itself, and typically moves a centre by 0.1 eV, or by 0.3 for an early metal's d and 0.7 for a metal's p."}, "notes": ["Our DFT code projects the states on free atoms' orbitals, made orthogonal by Löwdin's method, and our own script averages over energy, so counts and shares are approximate.", "A shell's centre is the mean energy of the middle 80% of its filled states, over all its element's atoms, and its marks are the means around their 10% and 90% points. Its count includes its share of the bonds, so a formally empty shell has one too.", "Energies are from the Fermi level, and states are counted down to −17 eV. A shell may have gaps between its marks, so its centre is a mean and needn't be a level. Weight in a distant band can pull a mark far out, and the centre too.", "Densities of states are of both spins, and are converged to about 5%, except beside narrow peaks and in dips. Those at the Fermi level are averaged over about 0.1 eV, so beside a steep edge they take in its tail.", "The rest of the states lies in shells that aren't named, such as most elements' outer s, or in no orbital, as between the atoms. Most metals' empty p shells aren't projected on, so their neighbours' counts and shares take in part of that weight.", "These states are calculated without spin–orbit coupling, which would split Ta 5d."], "values": {"filled_shells": {"Zr 4d": {"electrons_per_atom": 3.1, "centre_eV": -1.52, "lower_mark_eV": -3.8, "upper_mark_eV": -0.3}, "Ta 5d": {"electrons_per_atom": 4.0, "centre_eV": -1.19, "lower_mark_eV": -2.9, "upper_mark_eV": -0.2}, "Al 3p": {"electrons_per_atom": 2.3, "centre_eV": -2.16, "lower_mark_eV": -4.8, "upper_mark_eV": -0.4}}, "states_at_the_fermi_level_per_eV_per_atom": 1.01, "mean_states_per_eV_per_atom_in_ranges_from_the_fermi_level": {"−1.5 to 0 eV": 1.22, "−0.3 to 0 eV": 1.27, "0 to 0.3 eV": 0.79, "0 to 1.5 eV": 0.61}, "shares_at_the_fermi_level_percent": {"Zr 4d": 42, "Ta 5d": 37, "Al 3p": 13, "the rest": 7}, "states_at_the_fermi_level_per_eV_per_atom_of_its_element": {"Zr 4d": 0.85, "Ta 5d": 1.51, "Al 3p": 0.55}}, "structure": {"cell": {"a": 3.495, "c": 6.532}, "sites": [["Zr", "2g", 0, 0, 0.2484], ["Ta", "1c", 0.5, 0.5, 0], ["Al", "1d", 0.5, 0.5, 0.5]], "relaxed_in": "r²SCAN", "starting_structure": "a guess, made by putting other elements into a known structure and scaling its cell"}, "ground_state": {"method": "r²SCAN", "program": "our DFT code", "energy_above_hull_meV_per_atom": 125, "magnetic_order": "none"}, "notes_on_the_results": {"notes": ["Within 1.5 eV of the Fermi level the density of states, per eV and atom and averaged over about 0.1 eV, is highest (1.94) at −0.60 eV. It stays above half of that from −0.88 to +0.03 eV. Within 1.5 eV of the Fermi level it is lowest (0.47) at +0.80 eV."]}, "run_times": {"this_property": ["Our DFT code, r²SCAN single point with density of states (4 atoms, 600 k-points, 3,610-point k-mesh for the density of states): 18 s on 4 vCPUs (AMD EPYC)."]}}